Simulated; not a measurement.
{"formula": "Li2SiTe3", "space_group": "Cmc2_1", "property": "effective masses", "method": {"name": "r²SCAN+rVV10 without spin–orbit coupling or phonons, as the bare bands' conductivity masses, averaged over each edge's carriers at 300 K", "program": "The DFT code and BoltzTraP2 26.3.1", "known_error": "In our tests against HSE06 with spin–orbit coupling, r²SCAN's mean masses were 8% off for the electrons of 12 semiconductors and 13% off for the holes of nine, which were mostly too light."}, "notes": ["A carrier's mass is the harmonic mean over directions.", "The distance to the next band is the least at one k-point, among the states within 0.1 eV of the edge.", "Spin–orbit coupling on its heavy atoms can change the masses markedly.", "Coordinates of k are in the reciprocal axes of the conventional cell.", "The remaining notes are on the crystal's structure and ground state.", "The gap in r²SCAN+rVV10 is typically 20 to 30% too narrow, by our tests.", "With spin–orbit coupling a gap in r²SCAN+rVV10 is usually too narrow, so it needn't be nearer the real one than the gap without."], "values": {"electron_mass_mₑ": 0.57, "electron_masses_by_direction_mₑ": {"along c": 0.47, "along a": 0.53, "along b": 0.8}, "electron_density_of_states_mass_mₑ": 1.4, "effective_density_of_conduction_states_at_300_K_per_cm3": 4.1e+19, "conduction_bottom_at": "near k = (1, 0.33, 0.32)", "distance_to_the_next_conduction_band_eV": 0.18, "hole_mass_mₑ": 0.57, "hole_masses_by_direction_mₑ": {"along c": 0.24, "along a": 2.0, "along b": 2.0}, "hole_density_of_states_mass_mₑ": 0.97, "effective_density_of_valence_states_at_300_K_per_cm3": 2.4e+19, "valence_top_at": "Γ", "distance_to_the_next_valence_band_eV": 0.21}, "structure": {"cell": {"a": 13.208, "b": 7.658, "c": 6.964}, "sites": [["Li", "8b", 0.1647, 0.1488, 0], ["Si", "4a", 0, 0.3411, 0.4869], ["Te", "4a", 0, 0.3439, 0.8622], ["Te", "8b", 0.1574, 0.1937, 0.3881]], "relaxed_in": "r²SCAN+rVV10", "starting_structure": "a guess, made by putting other elements into another crystal's structure, and relaxing or resizing it with learned potentials"}, "ground_state": {"method": "r²SCAN+rVV10", "program": "dft", "energy_above_hull_meV_per_atom": 32, "magnetic_order": "none"}, "run_times": {"this_property": ["r²SCAN+rVV10 single point with band energies, 6 runs (12 atoms, 36 k-points): from 12 s (bands at 36 k-points) to 33 s (bands at 320 k-points) on 16 vCPUs (Intel Xeon), summing to 2.4 min.", "r²SCAN+rVV10 single point with band energies (12 atoms, 36 k-points, bands at 1 k-point): 21 s on 4 vCPUs (Intel Xeon).", "BoltzTraP2, band interpolation and Boltzmann transport (12 atoms, 5 bands, 716 irreducible k-points): 19 s on 4 vCPUs (AMD EPYC).", "Together these used 41 vCPU-minutes."]}}